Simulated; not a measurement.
{"formula": "LiYAs2O7", "space_group": "C2", "property": "effective masses", "method": {"name": "r²SCAN without spin–orbit coupling or phonons, as the bare bands' conductivity masses, averaged over each edge's carriers at 300 K", "program": "The DFT code and BoltzTraP2 26.3.1", "known_error": "We have no test on bands as narrow as its holes', whose masses depend strongly on the functional, and whose real carriers often hop as small polarons, while in our tests the electrons' masses of 12 semiconductors were 8% off HSE06's."}, "notes": ["A carrier's mass is the harmonic mean over directions.", "The distance to the next band is the least at one k-point, among the states within 0.1 eV of the edge.", "Coordinates of k are in the reciprocal axes of the conventional cell.", "The remaining notes are on the crystal's structure and ground state.", "The gap in r²SCAN is typically 20 to 30% too narrow, by our tests."], "structure": {"cell": {"a": 6.944, "b": 8.991, "c": 4.979, "beta": 103.58}, "sites": [["Li", "2a", 0, 0, 0], ["Y", "2a", 0, 0.3812, 0], ["As", "4c", 0.2181, 0.7083, 0.4094], ["O", "2b", 0, 0.7603, 0.5], ["O", "4c", 0.1168, 0.1923, 0.2876], ["O", "4c", 0.1967, 0.5492, 0.2362], ["O", "4c", 0.2437, 0.8543, 0.2109]], "relaxed_in": "r²SCAN", "starting_structure": "a guess, made by putting other elements into a known structure and scaling its cell"}, "values": {"electron_mass_mₑ": 0.56, "electron_masses_by_direction_mₑ": {"at 5° from [10−1]": 0.44, "at 14° from [101]": 0.62, "along b": 0.68}, "electron_density_of_states_mass_mₑ": 0.55, "effective_density_of_conduction_states_at_300_K_per_cm3": 1e+19, "conduction_bottom_at": "Γ", "distance_to_the_next_conduction_band_eV": 2.29, "hole_mass_mₑ": 4.1, "hole_masses_by_direction_mₑ": {"along b": 2.8, "at 7° from the normal to the ab plane": 3.7, "at 7° from a": 9.9}, "hole_density_of_states_mass_mₑ": 4.4, "effective_density_of_valence_states_at_300_K_per_cm3": 2.4e+20, "valence_top_at": "zone-boundary point k = (0, 0, 0.5)", "distance_to_the_next_valence_band_eV": 0.13}, "ground_state": {"method": "r²SCAN", "program": "dft", "energy_above_hull_meV_per_atom": 69, "magnetic_order": "none"}, "run_times": {"this_property": ["r²SCAN single point with band energies (11 atoms, 75 k-points, bands at 109 k-points): 28 s on 4 vCPUs (Intel Xeon).", "r²SCAN single point with band energies, 4 runs (11 atoms, 75 k-points): from 8 s (bands at 148 k-points) to 21 s (bands at 294 k-points) on 16 vCPUs, summing to 49 s.", "BoltzTraP2, band interpolation and Boltzmann transport (11 atoms, 5 bands, 511 irreducible k-points): 12 s on 4 vCPUs (AMD EPYC).", "Together these used 16 vCPU-minutes."]}}